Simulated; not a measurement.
{"formula": "In7RhGeO8", "space_group": "F-43m", "property": "elastic stiffness", "method": {"name": "r²SCAN, from the stresses under strains of about 1% with the atoms relaxed, at 0 K", "program": "dft", "known_error": "In our tests of r²SCAN on semiconductors and insulators without moments, the bulk modulus was typically 6% from the measured one (167 crystals), and the shear modulus 4%, mostly too high (57)."}, "notes": ["The constants are the independent ones, in Voigt's notation.", "The first three moduli are a polycrystal's, as Hill's means of Reuss's and Voigt's bounds, and they give the sound speeds and the Debye temperature. The hydrostatic bulk modulus is a single crystal's, in the limit of zero pressure. The minimum conductivity is Cahill's estimate of what vibrations alone would carry in the same solid fully disordered, at high temperature, and isn't the crystal's.", "An elastically stable crystal can still have unstable vibrations.", "The remaining notes are on the crystal's structure and ground state.", "The gap of an oxide of Zn, Cd, In or tetravalent Sn in r²SCAN is often half the real one."], "structure": {"cell": {"a": 10.143}, "sites": [["In", "4a", 0, 0, 0], ["In", "24g", 0.4994, 0.25, 0.25], ["Rh", "4c", 0.25, 0.25, 0.25], ["Ge", "4b", 0.5, 0.5, 0.5], ["O", "16e", 0.6012, 0.6012, 0.6012], ["O", "16e", 0.8796, 0.8796, 0.8796]], "relaxed_in": "r²SCAN", "starting_structure": "a guess, made by putting other elements into another crystal's structure, and relaxing or resizing it with learned potentials"}, "values": {"bulk_modulus_GPa": 129, "shear_modulus_GPa": 51.7, "young_modulus_GPa": 137, "poisson_ratio": 0.32, "elastically_stable": true, "elastic_constants_GPa": {"C11": 234, "C12": 76.2, "C44": 38.6}, "density_g_per_cm3": 7.05, "hydrostatic_bulk_modulus_GPa": 129, "bulk_modulus_bounds_GPa": [129, 129], "shear_modulus_bounds_GPa": [48.6, 54.8], "universal_anisotropy_index": 0.64, "bulk_over_shear_modulus": 2.49, "young_moduli_along_x_y_z_GPa": [197, 197, 197], "linear_compressibilities_along_x_y_z_per_TPa": [2.59, 2.59, 2.59], "longitudinal_sound_speed_km_per_s": 5.3, "transverse_sound_speed_km_per_s": 2.71, "mean_sound_speed_km_per_s": 3.03, "debye_temperature_K": 363, "minimum_lattice_thermal_conductivity_W_per_m_K": 0.97}, "ground_state": {"method": "r²SCAN", "program": "dft", "energy_above_hull_meV_per_atom": 0, "magnetic_order": "none"}, "run_times": {"this_property": ["r²SCAN relaxation in a fixed cell for the elastic constants, 2 runs (17 atoms, 4×4×4 k-mesh): 21 s (5 steps) and 34 s (6 steps) on 16 vCPUs (AMD EPYC).", "r²SCAN relaxation in a fixed cell for the elastic constants (17 atoms, 4×4×4 k-mesh, 2 steps): 20 s on 4 vCPUs (AMD EPYC).", "Together these used 16 vCPU-minutes."]}}